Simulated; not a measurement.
{"formula": "Sc3Ru5Si2", "space_group": "P4/mbm", "property": "plasma frequency and Fermi velocity", "method": {"name": "r²SCAN", "program": "The DFT code and BoltzTraP2 26.3.1", "known_error": "In our tests on 28 metals, its plasma frequencies missed the measured ones by 13% in the median and were mostly too high, most of all in the magnets Fe and FeSn, at 1.7 and 2.6 times the measured."}, "notes": ["BoltzTraP2 interpolated the bands from 1179 irreducible k-points. The sums over the Fermi surface are at 300 K, without spin–orbit coupling. The plasma frequency is Drude's, unscreened. All electrons are taken to have one mean free path λ, which isn't calculated. Correlations that make electrons heavier are left out."], "values": {"plasma_frequency_eV": 3.47, "rms_fermi_velocity_1e5_m_per_s": 3.19, "resistivity_times_mean_free_path_1e-16_ohm_m2": 14.4, "lowest_plasma_frequency_eV": 2.79, "highest_plasma_frequency_eV": 4.54, "resistivity_times_mean_free_path_along_best_axis_1e-16_ohm_m2": 9.05, "resistivity_times_mean_free_path_along_worst_axis_1e-16_ohm_m2": 20.5}, "structure": {"cell": {"a": 9.77, "c": 3.231}, "sites": [["Sc", "2a", 0, 0, 0], ["Sc", "4g", 0.1716, 0.6716, 0], ["Ru", "2c", 0, 0.5, 0.5], ["Ru", "8j", 0.0716, 0.2097, 0.5], ["Si", "4g", 0.3714, 0.8714, 0]], "relaxed_in": "r²SCAN", "starting_structure": "a guess, made by putting other elements into another crystal's structure, and relaxing or resizing it with learned potentials"}, "ground_state": {"method": "r²SCAN", "program": "dft", "energy_above_hull_meV_per_atom": 17, "magnetic_order": "none"}, "notes_on_the_results": {"notes": ["The plasma frequency is 2.79 eV in the ab plane and 4.54 along c, with a root mean square of 3.47. On their own k-mesh, these sums have 0.70 states per eV and atom at the Fermi level.", "The resistivity times λ is 20.5 × 10⁻¹⁶ Ω m² in the ab plane and 9.05 along c, with a harmonic mean of 14.4."]}, "run_times": {"this_property": ["r²SCAN single point with band energies, 10 runs (20 atoms, 144 k-points): from 7 s (bands at 36 k-points) to 73 s (bands at 320 k-points) on 16 vCPUs, summing to 7.4 min.", "BoltzTraP2, band interpolation and Boltzmann transport, 5 runs (20 atoms, 14 bands): from 4 s (36 irreducible k-points) to 16 s (1,179 irreducible k-points) on 4 vCPUs (AMD EPYC), summing to 37 s.", "Together these used 2.0 vCPU-hours."]}}